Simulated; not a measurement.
{"material": "Fm-3m ZrO₂(111) on Immm Na₂PtO₂(001)", "family": "junctions of semiconductors and insulators", "design": {"substrate": "Na2PtO2", "film": "ZrO2 Fm-3m", "fit": 1}, "method": "One abrupt interface between two stoichiometric slabs in vacuum, at 0 K, with the film strained to the substrate. Indices are on the axes of each space group's standard setting. Each crystal was relaxed beforehand in r²SCAN+rVV10 in VASP. The learned potential PET-MAD ranked its faces and endings, and with D3 chose the arrangement, and but for magnetic metals and some other magnets set the film's thinning and inner displacements and each slab's far face, which DFT holds as they are. r²SCAN+rVV10 in our DFT code (PAW, 480 eV, dipole correction) relaxed up to 6 Å on each side of the interface, and the same atoms of each slab alone, for up to three pairs of endings. The values are those of the pair with the highest work of separation less the cost of its two cuts, which is the potential's less what the bare slabs gain in DFT. Band edges are those of the unstrained bulk crystals in HSE06, plus any spin–orbit shift from r²SCAN in VASP, lined up by the atoms' potentials in each slab's middle, and followed to the interface along any field there.", "check_against_measurements": {"summary": "The valence offsets were compared with published measurements on 103 pairs, whatever face was measured, and the conduction offsets on 40, many of them derived from measured gaps. They were 0.91 and 0.93 eV off (root mean square). Half of the valence offsets were within 0.38 eV, but 19 missed by over 1 eV, and the worst by 3.9 eV. Sorted afterwards, those with a face that is said to be made neutral by a partly filled plane, or with a warning of a field, did no better than predicting no change, and those with a gap of over 6 eV were about 1.2 eV off. The work and the dipole are unchecked. About a fifth of the library was added after this comparison: most of its magnets, ordered alloys and semimetals, every crystal of over 24 atoms, and those with Pr, Nd or a noble gas.", "properties": {"valence offset": {"bar": "missed, with a mean error in a change of 0.92 eV, against a bar of 0.35 and 1.76 for predicting no change", "least_change_taken_as_resolved": "0.95 eV"}, "conduction offset": {"bar": "missed, with a mean error in a change of 0.70 eV, against a bar of 0.35 and 1.42 for predicting no change", "least_change_taken_as_resolved": "0.95 eV"}}}, "known_limit": "Our DFT code often warns that a k-mesh, which is shifted off Γ, lacks the crystal's symmetry. For 107 bulk crystals with that warning, the HSE06 gaps were within 0.1 eV of VASP's. Its effect on the slabs is untested.", "warnings": ["Nothing tests how far the two crystals would react in time, or whether this interface could be grown. Other faces, endings or oxygen contents can give very different values."], "substrate": {"formula": "Na2PtO2", "space_group": "Immm", "lattice_lengths_A": [3.136, 4.539, 9.351], "face": "(001)", "cells_in_the_ending": 1, "outer_planes_before_relaxing": "Na, O at 0.3 Å, Pt at 1.6 Å, O at 3.0 Å", "on_the_relaxed_bare_face": "each element's outermost atom lies at a depth of 0.0 Å for Na, 0.2 Å for O and 1.5 Å for Pt", "hse06_gap_eV": 3.19, "r2scan_rvv10_gap_without_spin_orbit_coupling_eV": 1.97, "spin_orbit_coupling_included": true, "bare_ionisation_energy_eV": 3.62, "bare_electron_affinity_eV": 0.43}, "film": {"formula": "ZrO2", "space_group": "Fm-3m", "lattice_lengths_A": [5.081, 5.081, 5.081], "face": "(111)", "cells_in_the_ending": 1, "outer_planes_before_relaxing": "O, Zr at 0.7 Å, O at 1.5 Å, O at 2.9 Å", "on_the_relaxed_bare_face": "each element's outermost atom lies at a depth of 0.0 Å for O and 0.8 Å for Zr", "note": "The lattice lengths are the unstrained crystal's, and the bare levels the strained film's.", "hse06_gap_eV": 5.0, "r2scan_rvv10_gap_without_spin_orbit_coupling_eV": 3.89, "spin_orbit_coupling_included": true, "bare_ionisation_energy_eV": 7.84, "bare_electron_affinity_eV": 2.84}, "fit": "5 cells of ZrO₂(111) on 4 of Na₂PtO₂(001), with [1-21] along [100], in 56.9 Å² and 185 atoms; the film is strained by +1.1% and +0.8% in the plane and −0.8% along its normal", "values": {"valence_offset_eV": -1.84, "conduction_offset_eV": -0.04, "work_of_separation_J_per_m2": 0.92, "shortest_distance_across_A": 2.19, "interface_dipole_eV": 2.37, "alignment": "between types I and II, as the two conduction edges are nearly level"}, "standard_errors": {}, "definitions": {"valence_offset_eV": "The film's valence edge less the substrate's.", "conduction_offset_eV": "The film's conduction edge less the substrate's.", "work_of_separation_J_per_m2": "The energy to part the interface into two relaxed slabs, with the film still strained.", "shortest_distance_across_A": "The shortest distance between an atom of the substrate and one of the film.", "interface_dipole_eV": "How far joining raises the film's levels against the substrate's, from where a common vacuum level puts them."}, "search": ["the learned potential PET-MAD, with D3's dispersion, relaxed 32 placings, and has a work of separation of 0.96 J/m² for this one", "Na₂PtO₂ ends, before relaxing and in one cell of its face, in Na, O at 0.3 Å, Pt at 1.6 Å, O at 3.0 Å", "ZrO₂ ends, before relaxing and in one cell of its face, in O, Zr at 0.7 Å, O at 1.5 Å, O at 2.9 Å"], "other_endings": [], "bonding": "shortest distance across 2.19 Å (Zr–O, the film's atom first); contacts within 1.17 times their covalent radii and 0.7 Å of both atoms' shortest: Zr–O 1.8 per nm² at 2.19 Å, O–Na 14.1 per nm² at 2.34–2.64 Å, Zr–Na 3.5 per nm² at 2.89–2.90 Å", "structure": {"cell_A": [[-6.272, 0.0, 0.0], [-3.136, -9.078, 0.0], [0.0, 0.0, 51.2]], "symbols": "Na O Pt O Na Na O Pt O Na Na O Pt O Na Na O Pt O Na Na O Pt O Na Na O Pt O Na Na O Pt O Na Na O Pt O Na Na O Pt O Na Na O Pt O Na Na O Pt O Na Na O Pt O Na Na O Pt O Na Na O Pt O Na Na O Pt O Na Na O Pt O Na O Zr O O Zr O O Zr O O Zr O O Zr O O Zr O O Zr O O Zr O O Zr O O Zr O O Zr O O Zr O O Zr O O Zr O O Zr O O Zr O O Zr O O Zr O O Zr O O Zr O O Zr O O Zr O O Zr O O Zr O O Zr O O Zr O O Zr O O Zr O O Zr O O Zr O O Zr O O Zr O O Zr O O Zr O O Zr O", "substrate_atoms": 80, "positions_from_the_learned_potential_A": [[-6.27, -9.07, 6.51], [-6.27, -2.26, 6.68], [-4.7, -2.27, 7.98], [-6.27, -2.27, 9.31], [-6.27, -4.54, 9.7], [-4.7, -2.27, 11.04], [-4.7, -0.0, 11.4], [-6.27, -0.0, 12.72], [-4.7, -0.0, 14.05], [-4.7, -2.27, 14.37], [-3.14, -0.0, 15.75], [-6.27, -2.27, 16.07], [-4.7, -2.27, 17.4], [-3.14, -2.26, 18.71], [-6.26, -4.53, 19.07], [-4.7, -2.27, 20.48], [-4.68, -0.01, 20.77], [-6.26, -4.55, 22.08], [-4.71, -4.46, 23.37], [-4.25, -2.27, 23.88], [-3.14, -9.07, 6.51], [-3.13, -2.26, 6.68], [-1.56, -2.27, 7.98], [-3.13, -2.27, 9.31], [-3.14, -4.54, 9.7], [-1.56, -2.27, 11.04], [-1.57, -0.0, 11.4], [-3.14, -0.0, 12.72], [-1.57, -0.0, 14.05], [-1.57, -2.27, 14.37], [-0.0, -0.0, 15.75], [-3.14, -2.27, 16.07], [-1.57, -2.27, 17.4], [-6.27, -2.26, 18.71], [-3.13, -4.54, 19.07], [-1.57, -2.26, 20.44], [-4.7, -9.05, 20.77], [-3.12, -4.52, 22.1], [-7.82, -4.56, 23.36], [-1.02, -2.26, 23.59], [-3.14, -4.53, 6.51], [-6.27, -6.8, 6.68], [-4.7, -6.81, 7.98], [-6.27, -6.81, 9.31], [-6.27, -9.08, 9.7], [-4.7, -6.81, 11.04], [-4.7, -4.54, 11.4], [-6.27, -4.54, 12.72], [-4.7, -4.54, 14.05], [-4.7, -6.81, 14.37], [-3.14, -4.54, 15.75], [-6.27, -6.81, 16.07], [-4.7, -6.81, 17.4], [-3.14, -6.8, 18.71], [-6.26, -9.07, 19.07], [-4.7, -6.79, 20.45], [-4.68, -4.52, 20.77], [-3.12, -0.01, 22.1], [-4.69, -9.04, 23.36], [-4.39, -6.71, 23.73], [-6.27, -4.53, 6.51], [-3.13, -6.8, 6.68], [-7.84, -6.81, 7.98], [-3.13, -6.81, 9.31], [-3.14, -9.08, 9.7], [-7.83, -6.81, 11.04], [-7.84, -4.54, 11.4], [-3.14, -4.54, 12.72], [-7.84, -4.54, 14.05], [-7.84, -6.81, 14.37], [-6.27, -4.54, 15.75], [-3.14, -6.81, 16.07], [-7.84, -6.81, 17.4], [-6.27, -6.8, 18.71], [-9.39, -9.07, 19.07], [-7.84, -6.82, 20.45], [-7.84, -4.56, 20.77], [-9.39, -9.06, 22.08], [-4.71, -0.06, 23.37], [-7.51, -6.89, 23.74], [-0.99, -0.5, 44.69], [-5.18, -0.51, 43.92], [-6.22, -2.32, 43.19], [-5.18, -0.51, 41.79], [-6.23, -2.32, 41.05], [-1.0, -0.51, 40.34], [-6.23, -2.32, 38.87], [-1.0, -0.5, 38.15], [-5.18, -0.5, 37.43], [-1.0, -0.51, 35.96], [-5.18, -0.5, 35.24], [-6.23, -2.32, 34.52], [-5.18, -0.51, 33.05], [-6.23, -2.32, 32.33], [-1.0, -0.5, 31.61], [-6.25, -2.32, 30.11], [-1.0, -0.48, 29.45], [-5.15, -0.5, 28.72], [-0.91, -0.48, 27.24], [-5.14, -0.54, 26.59], [-6.22, -2.34, 25.64], [-4.13, -2.32, 44.69], [-2.05, -2.33, 43.92], [-3.09, -4.14, 43.19], [-2.05, -2.32, 41.79], [-3.1, -4.14, 41.05], [-4.14, -2.32, 40.34], [-3.09, -4.14, 38.87], [-4.14, -2.32, 38.15], [-2.05, -2.32, 37.43], [-4.14, -2.32, 35.96], [-2.05, -2.32, 35.24], [-3.09, -4.14, 34.52], [-2.05, -2.32, 33.05], [-3.09, -4.14, 32.33], [-4.14, -2.32, 31.61], [-3.09, -4.14, 30.12], [-4.16, -2.33, 29.46], [-2.06, -2.32, 28.66], [-4.23, -2.32, 27.28], [-2.05, -2.33, 26.63], [-3.11, -4.05, 25.84], [-4.13, -5.95, 44.69], [-8.32, -5.96, 43.92], [-3.09, -7.77, 43.19], [-8.32, -5.95, 41.79], [-3.1, -7.77, 41.05], [-4.14, -5.95, 40.34], [-3.09, -7.77, 38.87], [-4.14, -5.95, 38.15], [-8.32, -5.95, 37.43], [-4.14, -5.95, 35.96], [-8.32, -5.95, 35.24], [-3.09, -7.77, 34.52], [-8.32, -5.95, 33.05], [-3.09, -7.77, 32.33], [-4.14, -5.95, 31.61], [-3.12, -7.77, 30.11], [-4.15, -5.93, 29.45], [-8.32, -5.95, 28.69], [-4.17, -5.93, 27.3], [-2.12, -5.93, 26.6], [-3.16, -7.52, 25.63], [-7.26, -4.14, 44.69], [-5.18, -4.14, 43.92], [-6.22, -5.95, 43.19], [-5.18, -4.14, 41.79], [-6.23, -5.95, 41.05], [-7.27, -4.14, 40.34], [-6.23, -5.95, 38.87], [-7.27, -4.14, 38.15], [-5.18, -4.14, 37.43], [-7.28, -4.14, 35.96], [-5.18, -4.14, 35.24], [-6.23, -5.95, 34.52], [-5.18, -4.14, 33.05], [-6.23, -5.95, 32.33], [-7.27, -4.14, 31.61], [-6.23, -5.95, 30.12], [-7.25, -4.15, 29.45], [-5.18, -4.13, 28.7], [-7.22, -4.17, 27.24], [-5.19, -4.17, 26.53], [-6.19, -6.1, 25.66], [-7.26, -7.77, 44.69], [-5.18, -7.78, 43.92], [-3.09, -0.51, 43.19], [-5.18, -7.77, 41.79], [-3.1, -0.5, 41.05], [-7.27, -7.77, 40.34], [-3.09, -0.51, 38.87], [-7.27, -7.77, 38.15], [-5.18, -7.77, 37.43], [-7.28, -7.77, 35.96], [-5.18, -7.77, 35.24], [-3.09, -0.5, 34.52], [-5.18, -7.77, 33.05], [-3.09, -0.5, 32.33], [-7.27, -7.77, 31.61], [-3.07, -0.51, 30.13], [-7.28, -7.79, 29.44], [-5.22, -7.79, 28.65], [-7.35, -7.79, 27.22], [-5.2, -7.79, 26.56], [-3.06, -0.61, 25.83]], "relaxed_positions_A": [[-6.27, -9.07, 6.51], [-6.27, -2.26, 6.68], [-4.7, -2.27, 7.98], [-6.27, -2.27, 9.31], [-6.27, -4.54, 9.7], [-4.7, -2.27, 11.04], [-4.7, 0.0, 11.4], [-6.27, 0.0, 12.72], [-4.7, 0.0, 14.05], [-4.7, -2.27, 14.37], [-3.14, 0.0, 15.75], [-6.27, -2.27, 16.07], [-4.7, -2.27, 17.4], [-3.14, -2.29, 18.72], [-6.23, -4.54, 19.12], [-4.7, -2.27, 20.42], [-4.73, -0.03, 20.71], [-6.22, -4.51, 22.2], [-4.65, -4.49, 23.57], [-4.5, -2.21, 23.45], [-3.14, -9.07, 6.51], [-3.13, -2.26, 6.68], [-1.56, -2.27, 7.98], [-3.13, -2.27, 9.31], [-3.14, -4.54, 9.7], [-1.56, -2.27, 11.04], [-1.57, 0.0, 11.4], [-3.14, 0.0, 12.72], [-1.57, 0.0, 14.05], [-1.57, -2.27, 14.37], [0.0, 0.0, 15.75], [-3.14, -2.27, 16.07], [-1.57, -2.27, 17.4], [-6.27, -2.29, 18.72], [-3.11, -4.54, 19.11], [-1.57, -2.24, 20.4], [-4.73, -9.05, 20.71], [-3.05, -4.51, 22.22], [-7.76, -4.49, 23.49], [-1.39, -2.1, 23.42], [-3.14, -4.53, 6.51], [-6.27, -6.8, 6.68], [-4.7, -6.81, 7.98], [-6.27, -6.81, 9.31], [-6.27, -9.08, 9.7], [-4.7, -6.81, 11.04], [-4.7, -4.54, 11.4], [-6.27, -4.54, 12.72], [-4.7, -4.54, 14.05], [-4.7, -6.81, 14.37], [-3.14, -4.54, 15.75], [-6.27, -6.81, 16.07], [-4.7, -6.81, 17.4], [-3.14, -6.79, 18.71], [-6.29, -9.08, 19.03], [-4.7, -6.81, 20.42], [-4.63, -4.54, 20.87], [-3.15, 0.01, 22.05], [-4.74, -8.96, 23.34], [-4.48, -6.77, 23.47], [-6.27, -4.53, 6.51], [-3.13, -6.8, 6.68], [-7.84, -6.81, 7.98], [-3.13, -6.81, 9.31], [-3.14, -9.08, 9.7], [-7.83, -6.81, 11.04], [-7.84, -4.54, 11.4], [-3.14, -4.54, 12.72], [-7.84, -4.54, 14.05], [-7.84, -6.81, 14.37], [-6.27, -4.54, 15.75], [-3.14, -6.81, 16.07], [-7.84, -6.81, 17.4], [-6.27, -6.79, 18.72], [-9.42, -9.08, 19.03], [-7.84, -6.84, 20.4], [-7.79, -4.53, 20.88], [-9.43, -9.03, 22.05], [-4.74, -0.02, 23.35], [-7.64, -6.89, 23.42], [-0.85, -0.85, 44.39], [-5.04, -0.86, 43.62], [-6.08, -2.66, 42.89], [-5.04, -0.85, 41.49], [-6.09, -2.66, 40.76], [-0.86, -0.85, 40.04], [-6.09, -2.66, 38.57], [-0.86, -0.85, 37.85], [-5.04, -0.85, 37.13], [-0.86, -0.85, 35.66], [-5.04, -0.85, 34.94], [-6.09, -2.66, 34.22], [-5.04, -0.85, 32.75], [-6.09, -2.66, 32.03], [-0.86, -0.85, 31.31], [-6.22, -2.57, 29.81], [-0.87, -0.81, 29.13], [-5.02, -0.84, 28.38], [-0.79, -0.7, 26.74], [-4.94, -1.07, 26.28], [-6.14, -2.59, 25.17], [-3.99, -2.66, 44.39], [-1.91, -2.67, 43.62], [-2.95, -4.48, 42.89], [-1.91, -2.66, 41.49], [-2.96, -4.48, 40.76], [-4.0, -2.66, 40.04], [-2.95, -4.48, 38.57], [-4.0, -2.66, 37.85], [-1.91, -2.66, 37.13], [-4.0, -2.66, 35.66], [-1.91, -2.66, 34.94], [-2.95, -4.48, 34.22], [-1.91, -2.66, 32.75], [-2.95, -4.48, 32.03], [-4.0, -2.66, 31.31], [-2.78, -4.48, 29.83], [-4.02, -2.71, 29.14], [-1.98, -2.59, 28.23], [-4.53, -2.9, 27.12], [-1.72, -2.74, 26.22], [-2.88, -4.48, 25.8], [-3.99, -6.29, 44.39], [-8.18, -6.3, 43.62], [-2.95, -8.11, 42.89], [-8.18, -6.29, 41.49], [-2.96, -8.11, 40.76], [-4.0, -6.29, 40.04], [-2.95, -8.11, 38.57], [-4.0, -6.29, 37.85], [-8.18, -6.29, 37.13], [-4.0, -6.29, 35.66], [-8.18, -6.29, 34.94], [-2.95, -8.11, 34.22], [-8.18, -6.29, 32.75], [-2.95, -8.11, 32.03], [-4.0, -6.29, 31.31], [-2.93, -8.12, 29.85], [-4.02, -6.25, 29.14], [-8.26, -6.37, 28.22], [-4.53, -6.05, 27.12], [-1.73, -6.21, 26.21], [-3.15, -7.33, 25.31], [-7.12, -4.48, 44.39], [-5.04, -4.49, 43.62], [-6.08, -6.3, 42.89], [-5.04, -4.48, 41.49], [-6.09, -6.29, 40.76], [-7.13, -4.48, 40.04], [-6.09, -6.29, 38.57], [-7.13, -4.48, 37.85], [-5.04, -4.48, 37.13], [-7.14, -4.48, 35.66], [-5.04, -4.48, 34.94], [-6.09, -6.29, 34.22], [-5.04, -4.48, 32.75], [-6.09, -6.29, 32.03], [-7.13, -4.48, 31.31], [-6.22, -6.39, 29.81], [-7.07, -4.48, 29.13], [-5.01, -4.48, 29.13], [-6.82, -4.48, 26.96], [-5.0, -4.48, 25.73], [-6.14, -6.37, 25.18], [-7.12, -8.11, 44.39], [-5.04, -8.12, 43.62], [-2.95, -0.85, 42.89], [-5.04, -8.11, 41.49], [-2.96, -0.85, 40.76], [-7.13, -8.11, 40.04], [-2.95, -0.85, 38.57], [-7.13, -8.11, 37.85], [-5.04, -8.11, 37.13], [-7.14, -8.11, 35.66], [-5.04, -8.11, 34.94], [-2.95, -0.85, 34.22], [-5.04, -8.11, 32.75], [-2.95, -0.85, 32.03], [-7.13, -8.11, 31.31], [-2.93, -0.83, 29.85], [-7.14, -8.15, 29.13], [-5.01, -8.12, 28.38], [-7.05, -8.27, 26.74], [-4.95, -7.89, 26.29], [-3.15, -1.63, 25.31]], "largest_force_eV_per_A": 0.061}, "run_times": ["structure search with the learned potential PET-MAD and D3 (185 atoms): 276 s on 16 vCPUs (Intel Xeon).", "r²SCAN+rVV10 potentials and edges of a bulk crystal in our DFT code, 2 runs (3 to 5 atoms): 3 to 5 s each on 16 vCPUs (AMD EPYC).", "HSE06 band edges of a bulk crystal in our DFT code, 2 runs (3 to 5 atoms): 7 s each on 16 vCPUs (AMD EPYC, Intel Xeon).", "r²SCAN+rVV10 relaxation of a slab in our DFT code, 3 runs (80 to 185 atoms): 82 to 2,300 s each on 16 vCPUs (Intel Xeon).", "r²SCAN+rVV10 single point of a slab in our DFT code, 3 runs (80 to 185 atoms): 24 to 428 s each on 16 vCPUs (AMD EPYC, Intel Xeon)."]}